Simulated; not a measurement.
{"formula": "AgTiF5", "space_group": "C2/c", "property": "orbital make-up of the electronic states", "method": {"name": "r²SCAN, with Löwdin's projections of the states", "program": "our DFT code", "known_error": "In our tests on 61 crystals, our DFT code and VASP agreed within 0.05 eV on a centre and 1 point on a share nine times in ten, but another choice of orbitals often changes a share by 10 to 60% of itself, and typically moves a centre by 0.1 eV, or by 0.3 for an early metal's d and 0.7 for a metal's p."}, "notes": ["Our DFT code projects the states on free atoms' orbitals, made orthogonal by Löwdin's method, and our own script averages over energy, so counts and shares are approximate.", "A shell's centre is the mean energy of the middle 80% of its filled states, over all its element's atoms, and its marks are the means around their 10% and 90% points. Its count includes its share of the bonds, so a formally empty shell has one too.", "What a shell has below the lowest energy that is counted, as in the 2s bands of N, O and F, is left out, so its count can be short.", "Energies are from the valence-band top, and states are counted down to −12 eV. A shell may have gaps between its marks, so its centre is a mean and needn't be a level. Weight in a distant band can pull a mark far out, and the centre too.", "The shares of the highest filled and the lowest empty state are means over any states that are degenerate with them. Those within 0.3 eV can differ, since a flatter band nearby can outweigh that state.", "The rest of the states lies in shells that aren't named, such as most elements' outer s, or in no orbital, as between the atoms. Most metals' empty p shells aren't projected on, so their neighbours' counts and shares take in part of that weight.", "The remaining notes are on the crystal's structure and ground state.", "r²SCAN puts Cu's and Ag's filled d levels too high, so such a compound's gap is typically 1 to 2 eV too narrow, and can close."], "values": {"filled_shells": {"Ag 4d": {"electrons_per_atom": 9.9, "centre_eV": -0.76, "lower_mark_eV": -2.1, "upper_mark_eV": -0.2}, "Ti 3d": {"electrons_per_atom": 1.7, "centre_eV": -5.56, "lower_mark_eV": -6.7, "upper_mark_eV": -3.1}, "F 2p": {"electrons_per_atom": 5.5, "centre_eV": -4.52, "lower_mark_eV": -6.1, "upper_mark_eV": -3.3}}, "shares_within_0.3_eV_of_the_valence_band_top_percent": {"Ag 4d": 84, "F 2p": 12, "Ti 3d": 2, "the rest": 2}, "shares_within_0.3_eV_of_the_conduction_band_bottom_percent": {"Ti 3d": 84, "F 2p": 13, "Ag 4d": 1, "the rest": 2}, "shares_of_the_highest_filled_state_percent": {"Ag 4d": 82, "F 2p": 17, "the rest": 1}, "shares_of_the_lowest_empty_state_percent": {"Ti 3d": 88, "F 2p": 11, "the rest": 1}}, "structure": {"cell": {"a": 7.769, "b": 8.137, "c": 7.632, "beta": 118.66}, "sites": [["Ag", "4a", 0, 0, 0], ["Ti", "4b", 0, 0.5, 0], ["F", "4e", 0, 0.448, 0.25], ["F", "8f", 0.0355, 0.2823, 0.9668], ["F", "8f", 0.2299, 0.0298, 0.362]], "relaxed_in": "r²SCAN", "starting_structure": "a guess, made by putting other elements into another crystal's structure, and relaxing or resizing it with learned potentials"}, "ground_state": {"method": "r²SCAN", "program": "our DFT code", "energy_above_hull_meV_per_atom": 3, "magnetic_order": "none"}, "run_times": {"this_property": ["Our DFT code, r²SCAN single point with density of states (14 atoms, 100 k-points, 1,089-point k-mesh for the density of states): 27 s on 16 vCPUs (AMD EPYC)."]}}